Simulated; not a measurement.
{"formula": "Ca2PdP3", "space_group": "P2_1/c", "property": "plasma frequency and Fermi velocity", "method": {"name": "r²SCAN", "program": "The DFT code and BoltzTraP2 26.3.1", "known_error": "In our tests on 28 metals, its plasma frequencies missed the measured ones by 13% in the median and were mostly too high, most of all in the magnets Fe and FeSn, at 1.7 and 2.6 times the measured."}, "notes": ["BoltzTraP2 interpolated the bands from 2493 irreducible k-points. The sums over the Fermi surface are at 300 K, without spin–orbit coupling. The plasma frequency is Drude's, unscreened. All electrons are taken to have one mean free path λ, which isn't calculated. Correlations that make electrons heavier are left out."], "structure": {"cell": {"a": 5.989, "b": 6.849, "c": 11.848, "beta": 95.31}, "sites": [["Ca", "4e", 0.128, 0.2292, 0.1724], ["Ca", "4e", 0.3543, 0.751, 0.562], ["Pd", "4e", 0.3628, 0.5741, 0.3165], ["P", "4e", 0.1418, 0.1265, 0.9228], ["P", "4e", 0.1748, 0.055, 0.4087], ["P", "4e", 0.4113, 0.5857, 0.806]], "relaxed_in": "r²SCAN", "starting_structure": "a guess, made by putting other elements into another crystal's structure, and relaxing or resizing it with learned potentials"}, "values": {"plasma_frequency_eV": 1.88, "rms_fermi_velocity_1e5_m_per_s": 2.65, "resistivity_times_mean_free_path_1e-16_ohm_m2": 40.2, "lowest_plasma_frequency_eV": 1.31, "highest_plasma_frequency_eV": 2.4, "resistivity_times_mean_free_path_along_best_axis_1e-16_ohm_m2": 28.1, "resistivity_times_mean_free_path_along_worst_axis_1e-16_ohm_m2": 75.5}, "ground_state": {"method": "r²SCAN", "program": "dft", "energy_above_hull_meV_per_atom": 59, "magnetic_order": "none"}, "notes_on_the_results": {"notes": ["The plasma frequency is 2.40 eV along b, 1.77 at 27° from [10−1] and 1.31 at 10° from [101], with a root mean square of 1.88. On their own k-mesh, these sums have 0.39 states per eV and atom at the Fermi level.", "The resistivity times λ is 28.1 × 10⁻¹⁶ Ω m² along b, 38.8 at 29° from a and 75.5 at 7° from [101], with a harmonic mean of 40.2."]}, "run_times": {"this_property": ["r²SCAN single point with band energies, 11 runs (24 atoms, 96 k-points): from 28 s (bands at 53 k-points) to 3.4 min (bands at 910 k-points) on 16 vCPUs, summing to 15 min.", "BoltzTraP2, band interpolation and Boltzmann transport, 5 runs (24 atoms, 7 bands): from 2 s (53 irreducible k-points) to 29 s (2,493 irreducible k-points) on 4 vCPUs (Intel Xeon), summing to 41 s.", "Together these used 4.2 vCPU-hours."]}}